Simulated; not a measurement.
{"formula": "Fr2YInBr6", "space_group": "Fm-3m", "property": "orbital make-up of the electronic states", "method": {"name": "r²SCAN+rVV10, with Löwdin's projections of the states", "program": "our DFT code", "known_error": "In our tests on 61 crystals, our DFT code and VASP agreed within 0.05 eV on a centre and 1 point on a share nine times in ten, but another choice of orbitals often changes a share by 10 to 60% of itself, and typically moves a centre by 0.1 eV, or by 0.3 for an early metal's d and 0.7 for a metal's p."}, "notes": ["Our DFT code projects the states on free atoms' orbitals, made orthogonal by Löwdin's method, and our own script averages over energy, so counts and shares are approximate.", "A shell's centre is the mean energy of the middle 80% of its filled states, over all its element's atoms, and its marks are the means around their 10% and 90% points. Its count includes its share of the bonds, so a formally empty shell has one too.", "Energies are from the valence-band top, and states are counted down to −17 eV. A shell may have gaps between its marks, so its centre is a mean and needn't be a level. Weight in a distant band can pull a mark far out, and the centre too.", "The shares of the highest filled and the lowest empty state are means over any states that are degenerate with them. Those within 0.3 eV can differ, since a flatter band nearby can outweigh that state.", "The rest of the states lies in shells that aren't named, such as most elements' outer s, or in no orbital, as between the atoms. Most metals' empty p shells aren't projected on, so their neighbours' counts and shares take in part of that weight.", "The d shell of Y is wide enough to take in part of the neighbours' states, so its weight in the filled states can be too high.", "These states are calculated without spin–orbit coupling, which would split Br 4p and In 5p.", "The remaining notes are on the crystal's structure and ground state.", "Nearly all the compounds of Fr from which the hull is built are copies of like elements' compounds, so a missing competing phase is likelier than usual.", "The gap of a halide in r²SCAN+rVV10 is typically 25 to 35% too narrow, by our tests."], "structure": {"cell": {"a": 11.731}, "sites": [["Fr", "8c", 0.25, 0.25, 0.25], ["Y", "4a", 0, 0, 0], ["In", "4b", 0.5, 0.5, 0.5], ["Br", "24e", 0.2362, 0, 0]], "relaxed_in": "r²SCAN+rVV10", "starting_structure": "a guess, made by putting other elements into another crystal's structure, with its cell estimated from like compounds, by learned potentials and a fit to DFT's volumes"}, "values": {"filled_shells": {"Y 4d": {"electrons_per_atom": 1.7, "centre_eV": null, "lower_mark_eV": null, "upper_mark_eV": -2.1}, "In 5s": {"electrons_per_atom": 1.9, "centre_eV": -2.35, "lower_mark_eV": -5.2, "upper_mark_eV": -0.2}, "In 5p": {"electrons_per_atom": 0.9, "centre_eV": null, "lower_mark_eV": null, "upper_mark_eV": -2.8}, "Br 4p": {"electrons_per_atom": 5.5, "centre_eV": -2.71, "lower_mark_eV": -3.9, "upper_mark_eV": -1.9}}, "shares_within_0.3_eV_of_the_valence_band_top_percent": {"In 5s": 52, "Br 4p": 39, "Y 4d": 4, "the rest": 5}, "shares_within_0.3_eV_of_the_conduction_band_bottom_percent": {"Y 4d": 66, "In 5p": 13, "Br 4p": 6, "the rest": 15}, "shares_of_the_highest_filled_state_percent": {"In 5s": 53, "Br 4p": 44, "the rest": 3}, "shares_of_the_lowest_empty_state_percent": {"Y 4d": 51, "In 5p": 28, "Br 4p": 2, "the rest": 20}}, "ground_state": {"method": "r²SCAN+rVV10", "program": "our DFT code", "energy_above_hull_meV_per_atom": 34, "magnetic_order": "none"}, "notes_on_the_results": {"notes": ["Part of Y 4d lies far down, among the s bands, which pull its lower mark down to −14.4 eV, and can pull its centre too, which comes out at −4.34 eV, so neither is given as a value.", "Part of In 5p lies far down, among the s bands, which pull its lower mark down to −14.9 eV, and can pull its centre too, which comes out at −5.92 eV, so neither is given as a value."]}, "run_times": {"this_property": ["Our DFT code, r²SCAN+rVV10 single point with density of states (10 atoms, 4×4×4 k-mesh, 8×8×8 k-mesh for the density of states): 14 s on 16 vCPUs (Intel Xeon)."]}}